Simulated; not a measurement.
{"material": "P-3m1 Tm₂O₂S(0001) on P4₂/mnm SnO₂(100)", "family": "junctions of semiconductors and insulators", "design": {"substrate": "SnO2", "film": "Tm2O2S", "fit": 1}, "method": "One abrupt interface between two stoichiometric slabs in vacuum, at 0 K, with the film strained to the substrate. Indices are on the axes of each space group's standard setting. Each crystal was relaxed beforehand in r²SCAN+rVV10 in VASP. The learned potential PET-MAD ranked its faces and endings, and with D3 chose the arrangement, and but for magnetic metals and some other magnets set the film's thinning and inner displacements and each slab's far face, which DFT holds as they are. r²SCAN+rVV10 in our DFT code (PAW, 480 eV, dipole correction) relaxed up to 6 Å on each side of the interface, and the same atoms of each slab alone, for up to three pairs of endings. The values are those of the pair with the highest work of separation less the cost of its two cuts, which is the potential's less what the bare slabs gain in DFT. Band edges are those of the unstrained bulk crystals in HSE06, plus any spin–orbit shift from r²SCAN in VASP, lined up by the atoms' potentials in each slab's middle, and followed to the interface along any field there.", "check_against_measurements": {"summary": "The valence offsets were compared with published measurements on 103 pairs, whatever face was measured, and the conduction offsets on 40, many of them derived from measured gaps. They were 0.91 and 0.93 eV off (root mean square). Half of the valence offsets were within 0.38 eV, but 19 missed by over 1 eV, and the worst by 3.9 eV. Sorted afterwards, those with a face that is said to be made neutral by a partly filled plane, or with a warning of a field, did no better than predicting no change, and those with a gap of over 6 eV were about 1.2 eV off. The work and the dipole are unchecked. About a fifth of the library was added after this comparison: most of its magnets, ordered alloys and semimetals, every crystal of over 24 atoms, and those with Pr, Nd or a noble gas.", "properties": {"valence offset": {"bar": "missed, with a mean error in a change of 0.92 eV, against a bar of 0.35 and 1.76 for predicting no change", "least_change_taken_as_resolved": "0.95 eV"}, "conduction offset": {"bar": "missed, with a mean error in a change of 0.70 eV, against a bar of 0.35 and 1.42 for predicting no change", "least_change_taken_as_resolved": "0.95 eV"}}}, "known_limit": "Where our DFT code holds a lanthanide's 4f shell in the core, it uses pslibrary's PAW files with an added f projector. That projector was set by agreement with VASP, so a repeat in VASP isn't wholly independent.", "warnings": ["The 4f electrons of Tm are held in the core, as for a trivalent atom, by pslibrary's PAW files with an added f projector that was set by agreement with VASP.", "Nothing tests how far the two crystals would react in time, or whether this interface could be grown. Other faces, endings or oxygen contents can give very different values."], "caution": "Some of these results are doubtful; see the notes after them.", "substrate": {"formula": "SnO2", "space_group": "P4_2/mnm", "lattice_lengths_A": [4.752, 4.752, 3.205], "face": "(100)", "cells_in_the_ending": 1, "outer_planes_before_relaxing": "O, Sn at 0.9 Å, O at 1.8 Å, O at 2.4 Å", "on_the_relaxed_bare_face": "each element's outermost atom lies at a depth of 0.0 Å for O and 1.0 Å for Sn", "hse06_gap_eV": 2.85, "r2scan_rvv10_gap_without_spin_orbit_coupling_eV": 1.75, "spin_orbit_coupling_included": true, "bare_ionisation_energy_eV": 9.29, "bare_electron_affinity_eV": 6.43}, "film": {"formula": "Tm2O2S", "space_group": "P-3m1", "lattice_lengths_A": [3.705, 3.705, 6.474], "face": "(0001)", "cells_in_the_ending": 1, "outer_planes_before_relaxing": "O, Tm at 0.6 Å, S at 2.4 Å", "on_the_relaxed_bare_face": "each element's outermost atom lies at a depth of 0.0 Å for O, 0.6 Å for Tm and 2.4 Å for S", "note": "The lattice lengths are the unstrained crystal's, and the bare levels the strained film's.", "hse06_gap_eV": 4.13, "r2scan_rvv10_gap_without_spin_orbit_coupling_eV": 3.45, "spin_orbit_coupling_included": true, "bare_ionisation_energy_eV": 5.86, "bare_electron_affinity_eV": 1.72}, "fit": "5 cells of Tm₂O₂S(0001) on 4 of SnO₂(100), with [1-100] along [001], in 60.9 Å² and 171 atoms; the film is strained by +2.6% and −0.1% in the plane and −0.9% along its normal", "values": {"valence_offset_eV": 1.29, "conduction_offset_eV": 2.57, "work_of_separation_J_per_m2": 1.77, "shortest_distance_across_A": 2.05, "interface_dipole_eV": -2.14, "alignment": "staggered (type II), with the lower conduction edge in SnO₂ and the higher valence edge in Tm₂O₂S"}, "standard_errors": {}, "definitions": {"valence_offset_eV": "The film's valence edge less the substrate's.", "conduction_offset_eV": "The film's conduction edge less the substrate's.", "work_of_separation_J_per_m2": "The energy to part the interface into two relaxed slabs, with the film still strained.", "shortest_distance_across_A": "The shortest distance between an atom of the substrate and one of the film.", "interface_dipole_eV": "How far joining raises the film's levels against the substrate's, from where a common vacuum level puts them."}, "search": ["the learned potential PET-MAD, with D3's dispersion, relaxed 32 placings, and has a work of separation of 1.41 J/m² for this one", "SnO₂ ends, before relaxing and in one cell of its face, in O, Sn at 0.9 Å, O at 1.8 Å, O at 2.4 Å", "Tm₂O₂S ends, before relaxing and in one cell of its face, in O, Tm at 0.6 Å, S at 2.4 Å", "the potential has no spin, and was given Y in place of Tm"], "other_endings": [], "bonding": "shortest distance across 2.05 Å (O–Sn, the film's atom first); contacts within 1.17 times their covalent radii and 0.7 Å of both atoms' shortest: O–Sn 6.6 per nm² at 2.05–2.16 Å, Tm–O 8.2 per nm² at 2.08–2.79 Å", "structure": {"cell_A": [[-6.41, 0.0, 0.0], [-3.205, -9.504, 0.0], [0.0, 0.0, 51.2]], "symbols": "O Sn O O Sn O O Sn O O Sn O O Sn O O Sn O O Sn O O Sn O O Sn O O Sn O O Sn O O Sn O O Sn O O Sn O O Sn O O Sn O O Sn O O Sn O O Sn O O Sn O O Sn O O Sn O O Sn O O Sn O O Sn O O Sn O O Sn O O Sn O O Sn O O Sn O O Sn O O Sn O O Tm S Tm O O Tm S Tm O O Tm S Tm O O Tm S Tm O O Tm S Tm O O Tm S Tm O O Tm S Tm O O Tm S Tm O O Tm S Tm O O Tm S Tm O O Tm S Tm O O Tm S Tm O O Tm S Tm O O Tm S Tm O O Tm S Tm O", "substrate_atoms": 96, "positions_from_the_learned_potential_A": [[-6.41, -3.03, 6.65], [-4.81, -2.43, 7.68], [-6.41, -1.33, 8.54], [-4.81, -3.78, 9.2], [-6.41, -4.75, 10.08], [-4.81, -0.93, 10.99], [-6.41, -3.3, 11.54], [-4.81, -2.38, 12.46], [-6.41, -1.45, 13.38], [-4.81, -3.83, 13.91], [-6.41, -4.75, 14.83], [-4.81, -0.92, 15.75], [-6.41, -3.3, 16.28], [-4.81, -2.38, 17.21], [-6.41, -1.45, 18.13], [-4.81, -3.83, 18.66], [-6.41, -4.75, 19.58], [-4.8, -0.95, 20.51], [-6.39, -3.34, 21.12], [-4.81, -2.35, 22.03], [-6.45, -1.41, 22.89], [-4.76, -3.75, 23.65], [-6.39, -4.82, 24.32], [-4.89, -0.9, 25.14], [-3.21, -3.03, 6.65], [-1.6, -2.43, 7.68], [-3.2, -1.33, 8.54], [-1.6, -3.78, 9.2], [-3.21, -4.75, 10.08], [-1.6, -0.93, 10.99], [-3.2, -3.3, 11.54], [-1.6, -2.38, 12.46], [-3.2, -1.45, 13.38], [-1.6, -3.83, 13.91], [-3.2, -4.75, 14.83], [-1.6, -0.92, 15.75], [-3.2, -3.3, 16.28], [-1.6, -2.38, 17.21], [-3.2, -1.45, 18.13], [-1.6, -3.83, 18.66], [-3.2, -4.75, 19.58], [-1.61, -0.93, 20.51], [-3.22, -3.35, 21.12], [-1.61, -2.38, 21.99], [-3.19, -1.4, 22.89], [-1.61, -3.74, 23.57], [-3.17, -4.91, 24.33], [-1.62, -0.75, 25.37], [-6.41, -7.78, 6.65], [-4.81, -7.18, 7.68], [-6.41, -6.08, 8.54], [-4.81, -8.53, 9.2], [-6.41, -9.5, 10.08], [-4.81, -5.68, 10.99], [-6.41, -8.05, 11.54], [-4.81, -7.13, 12.46], [-6.41, -6.2, 13.38], [-4.81, -8.58, 13.91], [-3.2, 0.0, 14.83], [-4.81, -5.68, 15.75], [-6.41, -8.05, 16.28], [-4.81, -7.13, 17.21], [-6.41, -6.2, 18.13], [-4.81, -8.58, 18.66], [-3.2, 0.0, 19.58], [-4.81, -5.7, 20.45], [-6.42, -8.07, 21.03], [-4.81, -7.15, 21.88], [-6.35, -6.11, 22.73], [-4.86, -8.44, 23.5], [-6.46, -9.44, 24.35], [-4.83, -5.77, 25.44], [-3.21, -7.78, 6.65], [-8.01, -7.18, 7.68], [-3.2, -6.08, 8.54], [-8.01, -8.53, 9.2], [-3.21, -9.5, 10.08], [-8.01, -5.68, 10.99], [-3.2, -8.05, 11.54], [-8.01, -7.13, 12.46], [-3.2, -6.2, 13.38], [-8.01, -8.58, 13.91], [0.0, 0.0, 14.83], [-8.01, -5.68, 15.75], [-3.2, -8.05, 16.28], [-8.01, -7.13, 17.21], [-3.2, -6.2, 18.13], [-8.01, -8.58, 18.66], [0.0, 0.0, 19.58], [-8.01, -5.67, 20.49], [-3.19, -8.07, 21.04], [-8.0, -7.1, 21.93], [-3.24, -6.18, 22.78], [-8.0, -8.52, 23.36], [-3.22, -9.4, 24.31], [-7.93, -6.03, 24.87], [-4.73, -0.07, 44.55], [-3.67, -1.97, 43.95], [-2.6, -0.07, 42.06], [-4.74, -0.07, 40.18], [-3.68, -1.97, 39.58], [-4.72, -0.07, 37.91], [-3.67, -1.97, 37.36], [-2.6, -0.07, 35.54], [-4.73, -0.07, 33.72], [-3.68, -1.97, 33.16], [-4.72, -0.08, 31.41], [-3.66, -1.98, 30.81], [-5.73, -9.48, 28.97], [-4.72, -0.1, 27.24], [-3.73, -1.97, 27.06], [-1.52, -1.97, 44.55], [-6.88, -3.87, 43.95], [-5.8, -1.97, 42.06], [-1.53, -1.97, 40.18], [-6.89, -3.87, 39.58], [-1.52, -1.97, 37.91], [-6.87, -3.87, 37.36], [-5.8, -1.97, 35.54], [-1.53, -1.97, 33.72], [-6.89, -3.87, 33.16], [-1.53, -1.96, 31.45], [-6.89, -3.86, 30.86], [-6.01, -1.97, 28.95], [-1.7, -2.36, 26.88], [-6.64, -3.94, 26.21], [-7.93, -5.77, 44.55], [-6.88, -7.68, 43.95], [-5.8, -5.78, 42.06], [-7.94, -5.78, 40.18], [-6.89, -7.68, 39.58], [-7.92, -5.77, 37.91], [-6.87, -7.68, 37.36], [-5.8, -5.78, 35.54], [-7.94, -5.77, 33.72], [-6.89, -7.68, 33.16], [-7.89, -5.79, 31.45], [-6.86, -7.69, 30.84], [-5.78, -5.81, 28.87], [-7.86, -5.93, 26.97], [-6.63, -8.15, 26.14], [-4.73, -3.87, 44.55], [-3.67, -5.77, 43.95], [-2.6, -3.87, 42.06], [-4.74, -3.87, 40.18], [-3.68, -5.78, 39.58], [-4.72, -3.87, 37.91], [-3.67, -5.77, 37.36], [-2.6, -3.88, 35.54], [-4.73, -3.87, 33.72], [-3.68, -5.78, 33.16], [-4.73, -3.87, 31.41], [-3.65, -5.78, 30.86], [-2.55, -3.99, 29.1], [-4.71, -3.82, 27.23], [-2.83, -4.29, 26.24], [-4.73, -7.68, 44.55], [-0.47, -0.07, 43.95], [-2.6, -7.68, 42.06], [-4.74, -7.68, 40.18], [-0.48, -0.07, 39.58], [-4.72, -7.68, 37.91], [-0.46, -0.07, 37.36], [-2.6, -7.68, 35.54], [-4.73, -7.68, 33.72], [-0.48, -0.07, 33.16], [-4.71, -7.66, 31.44], [-0.48, -0.07, 30.85], [-2.59, -7.61, 28.96], [-4.76, -7.62, 26.97], [-3.02, -8.26, 26.04]], "relaxed_positions_A": [[-6.41, -3.03, 6.65], [-4.81, -2.43, 7.68], [-6.41, -1.33, 8.54], [-4.81, -3.78, 9.2], [-6.41, -4.75, 10.08], [-4.81, -0.93, 10.99], [-6.41, -3.3, 11.54], [-4.81, -2.38, 12.46], [-6.41, -1.45, 13.38], [-4.81, -3.83, 13.91], [-6.41, -4.75, 14.83], [-4.81, -0.92, 15.75], [-6.41, -3.3, 16.28], [-4.81, -2.38, 17.21], [-6.41, -1.45, 18.13], [-4.81, -3.83, 18.66], [-6.41, -4.75, 19.58], [-4.81, -0.95, 20.49], [-6.41, -3.35, 21.08], [-4.81, -2.39, 21.97], [-6.42, -1.43, 22.8], [-4.78, -3.77, 23.59], [-6.39, -4.8, 24.37], [-4.89, -0.93, 25.16], [-3.21, -3.03, 6.65], [-1.6, -2.43, 7.68], [-3.2, -1.33, 8.54], [-1.6, -3.78, 9.2], [-3.21, -4.75, 10.08], [-1.6, -0.93, 10.99], [-3.2, -3.3, 11.54], [-1.6, -2.38, 12.46], [-3.2, -1.45, 13.38], [-1.6, -3.83, 13.91], [-3.2, -4.75, 14.83], [-1.6, -0.92, 15.75], [-3.2, -3.3, 16.28], [-1.6, -2.38, 17.21], [-3.2, -1.45, 18.13], [-1.6, -3.83, 18.66], [-3.2, -4.75, 19.58], [-1.61, -0.94, 20.49], [-3.21, -3.35, 21.09], [-1.61, -2.39, 21.97], [-3.22, -1.43, 22.81], [-1.58, -3.8, 23.49], [-3.16, -4.85, 24.36], [-1.65, -1.05, 25.06], [-6.41, -7.78, 6.65], [-4.81, -7.18, 7.68], [-6.41, -6.08, 8.54], [-4.81, -8.53, 9.2], [-6.41, -9.5, 10.08], [-4.81, -5.68, 10.99], [-6.41, -8.05, 11.54], [-4.81, -7.13, 12.46], [-6.41, -6.2, 13.38], [-4.81, -8.58, 13.91], [-3.2, 0.0, 14.83], [-4.81, -5.68, 15.75], [-6.41, -8.05, 16.28], [-4.81, -7.13, 17.21], [-6.41, -6.2, 18.13], [-4.81, -8.58, 18.66], [-3.2, 0.0, 19.58], [-4.8, -5.68, 20.48], [-6.41, -8.05, 21.03], [-4.81, -7.13, 21.92], [-6.37, -6.15, 22.84], [-4.84, -8.5, 23.44], [-6.46, -9.51, 24.3], [-4.79, -5.67, 25.48], [-3.21, -7.78, 6.65], [-8.01, -7.18, 7.68], [-3.2, -6.08, 8.54], [-8.01, -8.53, 9.2], [-3.21, -9.5, 10.08], [-8.01, -5.68, 10.99], [-3.2, -8.05, 11.54], [-8.01, -7.13, 12.46], [-3.2, -6.2, 13.38], [-8.01, -8.58, 13.91], [0.0, 0.0, 14.83], [-8.01, -5.68, 15.75], [-3.2, -8.05, 16.28], [-8.01, -7.13, 17.21], [-3.2, -6.2, 18.13], [-8.01, -8.58, 18.66], [0.0, 0.0, 19.58], [-8.01, -5.68, 20.5], [-3.2, -8.05, 21.03], [-8.0, -7.11, 21.95], [-3.23, -6.18, 22.85], [-8.04, -8.52, 23.39], [-3.25, -9.5, 24.27], [-7.94, -5.91, 25.16], [-4.71, 0.22, 44.32], [-3.65, -1.68, 43.72], [-2.58, 0.22, 41.83], [-4.72, 0.22, 39.95], [-3.66, -1.68, 39.35], [-4.7, 0.22, 37.68], [-3.65, -1.68, 37.13], [-2.58, 0.22, 35.31], [-4.72, 0.22, 33.48], [-3.66, -1.68, 32.93], [-4.71, 0.22, 31.25], [-3.65, -1.67, 30.69], [-5.72, -9.16, 28.93], [-4.7, 0.14, 27.14], [-3.64, -1.66, 27.16], [-1.51, -1.68, 44.32], [-6.86, -3.58, 43.72], [-5.79, -1.68, 41.83], [-1.51, -1.68, 39.95], [-6.87, -3.58, 39.35], [-1.5, -1.68, 37.68], [-6.85, -3.58, 37.13], [-5.78, -1.68, 35.31], [-1.51, -1.68, 33.48], [-6.87, -3.58, 32.93], [-1.52, -1.68, 31.29], [-6.86, -3.58, 30.74], [-6.0, -1.69, 28.87], [-1.67, -2.06, 26.87], [-6.61, -3.71, 26.23], [-7.92, -5.48, 44.32], [-6.86, -7.38, 43.72], [-5.79, -5.48, 41.83], [-7.92, -5.48, 39.95], [-6.87, -7.38, 39.35], [-7.91, -5.48, 37.68], [-6.85, -7.38, 37.13], [-5.78, -5.48, 35.31], [-7.92, -5.48, 33.48], [-6.87, -7.38, 32.93], [-7.88, -5.5, 31.28], [-6.84, -7.4, 30.71], [-5.72, -5.49, 28.8], [-7.89, -5.32, 27.19], [-6.43, -8.3, 25.98], [-4.71, -3.58, 44.32], [-3.65, -5.48, 43.72], [-2.58, -3.58, 41.83], [-4.72, -3.58, 39.95], [-3.66, -5.48, 39.35], [-4.7, -3.58, 37.68], [-3.65, -5.48, 37.13], [-2.58, -3.58, 35.31], [-4.72, -3.58, 33.48], [-3.66, -5.48, 32.93], [-4.71, -3.58, 31.26], [-3.63, -5.49, 30.74], [-2.56, -3.68, 29.04], [-4.68, -3.45, 27.17], [-2.86, -3.93, 26.17], [-4.71, -7.38, 44.32], [-0.45, 0.22, 43.72], [-2.58, -7.38, 41.83], [-4.72, -7.38, 39.95], [-0.46, 0.22, 39.35], [-4.7, -7.38, 37.68], [-0.44, 0.22, 37.13], [-2.58, -7.38, 35.31], [-4.72, -7.38, 33.48], [-0.46, 0.22, 32.93], [-4.68, -7.36, 31.28], [-0.47, 0.22, 30.71], [-2.54, -7.3, 28.79], [-4.78, -7.42, 26.88], [-3.26, -8.52, 26.07]], "largest_force_eV_per_A": 0.047}, "notes_on_the_results": {"warnings": ["The slab of Tm₂O₂S carries a field, by which its levels are put 0.15 eV higher at the interface than in its middle. The values are less sure for that.", "The joined cell has rearranged, moving an atom of O in Tm₂O₂S by 1.8 Å, and another search could end elsewhere."]}, "run_times": ["structure search with the learned potential PET-MAD and D3 (171 atoms): 520 s on 16 vCPUs (AMD EPYC).", "r²SCAN+rVV10 potentials and edges of a bulk crystal in our DFT code, 2 runs (5 to 6 atoms): 6 to 8 s each on 16 vCPUs (Intel Xeon).", "HSE06 band edges of a bulk crystal in our DFT code (6 atoms): 5 s on 16 vCPUs (AMD EPYC).", "HSE06 band edges of a bulk crystal in our DFT code (5 atoms): 21 s on 16 vCPUs (AMD EPYC).", "r²SCAN+rVV10 relaxation of a slab in our DFT code, 3 runs (75 to 171 atoms): 114 to 633 s each on 16 vCPUs (AMD EPYC).", "r²SCAN+rVV10 single point of a slab in our DFT code, 3 runs (75 to 171 atoms): 38 to 165 s each on 16 vCPUs (AMD EPYC, Intel Xeon)."]}